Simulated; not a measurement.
{"material": "P6₄22 TaSi₂(0001) on P2₁2₁2₁ BaGeO₃(001)", "family": "metals on semiconductors and insulators", "design": {"substrate": "BaGeO3", "film": "TaSi2", "fit": 1}, "method": "One abrupt interface between two stoichiometric slabs in vacuum, at 0 K, with the film strained to the substrate. Indices are on the axes of each space group's standard setting. Each crystal was relaxed beforehand in r²SCAN+rVV10 in VASP. The learned potential PET-MAD ranked its faces and endings, and with D3 chose the arrangement, and but for magnetic metals and some other magnets set the film's thinning and inner displacements and each slab's far face, which DFT holds as they are. r²SCAN+rVV10 in our DFT code (PAW, 480 eV, dipole correction) relaxed up to 6 Å on each side of the interface, and the same atoms of each slab alone, for up to three pairs of endings. The values are those of the pair with the highest work of separation less the cost of its two cuts, which is the potential's less what the bare slabs gain in DFT. Band edges are those of the unstrained bulk crystals in HSE06, plus any spin–orbit shift from r²SCAN in VASP, lined up by the atoms' potentials in each slab's middle, and followed to the interface along any field there.", "check_against_measurements": {"summary": "The barriers were compared with published measurements on 249 pairs, whatever face was measured and with a pair's two barriers related by its measured gap, and were 0.45 eV off for electrons and 0.53 for holes (root mean square), with the largest misses on wide gaps. Their differences between two substrates under one metal beat predicting none, though for electrons only narrowly without the gaps of over 5 eV, but those between two metals on one substrate didn't: they were 0.44 eV off against 0.38, though 70% of those measured at 0.2 eV or more had the right sign. The works were compared with those of 62 pairs, mostly from liquid drops on ceramics or glass and then raised by 28% (the median by which the solid metals' calculated surface energies exceed their liquids' measured surface tensions), and were 0.76 J/m² too high on average, most of all on nitrides, SiC and diamond, and their differences were worse than predicting none (1.04 against 0.54 J/m²). The dipole is unchecked. Where two metals' barriers were calculated to differ by 0.65 eV or more, the measured difference was typically a third of that, so a ranking of metals is the calculation's, and may not hold in real contacts. The 25 electron barriers that were calculated at 0.6 eV or less, with 1.5 eV or more for holes, were 0.5 eV too low on average. About a fifth of the library was added after this comparison: most of its magnets, ordered alloys and semimetals, every crystal of over 24 atoms, and those with Pr, Nd or a noble gas. Eleven electron barriers with those metals, seven of them Cr's, were then 0.77 eV off, or 0.43 without Cr on BN, which was 2.2 eV too low. Three more were stopped unfinished.", "properties": {"electron barrier": {"bar": "missed, with an error in a change of substrate of 0.63 eV, against a bar of 0.40 and 1.31 for predicting no change", "least_change_taken_as_resolved": "0.65 eV"}, "hole barrier": {"bar": "missed, with an error in a change of substrate of 0.80 eV, against a bar of 0.40 and 1.71 for predicting no change", "least_change_taken_as_resolved": "0.8 eV"}}, "failed": {"a barrier's change between two metals on one substrate": "an error of 0.44 eV, against a bar of 0.40 and 0.38 for predicting no change", "work of separation": "an error in a change of 1.04 J/m², against a bar of 0.45 and 0.54 for predicting no change"}}, "known_limit": "Against measurements of liquid metals on crystals with a gap, this method's works of separation did worse than predicting no change. They are those of ideal, clean faces, and can be many times the measured ones, above all on diamond, SiC and nitrides.", "warnings": ["Nothing tests how far the two crystals would react in time, or whether this interface could be grown. Other faces, endings or oxygen contents can give very different values."], "caution": "Some of these results are doubtful; see the notes after them.", "substrate": {"formula": "BaGeO3", "space_group": "P2_12_12_1", "lattice_lengths_A": [4.594, 5.7, 12.793], "face": "(001)", "cells_in_the_ending": 1, "outer_planes_before_relaxing": "O, Ba at 0.5 Å, GeO at 1.2 Å, O at 1.6 Å", "on_the_relaxed_bare_face": "each element's outermost atom lies at a depth of 0.0 Å for O, 0.4 Å for Ba and 1.1 Å for Ge", "hse06_gap_eV": 5.51, "r2scan_rvv10_gap_without_spin_orbit_coupling_eV": 4.32, "spin_orbit_coupling_included": true, "bare_ionisation_energy_eV": 6.62, "bare_electron_affinity_eV": 1.11}, "film": {"formula": "TaSi2", "space_group": "P6_422", "lattice_lengths_A": [4.767, 4.767, 6.553], "face": "(0001)", "cells_in_the_ending": 1, "outer_planes_before_relaxing": "TaSi₂, TaSi₂ at 2.2 Å", "on_the_relaxed_bare_face": "each element's outermost atom lies at a depth of 0.0 Å for Si and 0.2 Å for Ta", "note": "The lattice lengths are the unstrained crystal's, and the bare levels the strained film's.", "bare_work_function_eV": 4.34}, "fit": "4 cells of TaSi₂(0001) on 3 of BaGeO₃(001), with [11-20] along [100], in 78.6 Å² and 162 atoms; the film is strained by +3.5% and −3.6% in the plane and +0.2% along its normal", "values": {"electron_barrier_eV": 0.22, "hole_barrier_eV": 5.29, "work_of_separation_J_per_m2": 0.89, "shortest_distance_across_A": 1.85, "interface_dipole_eV": 3.01}, "standard_errors": {"electron_barrier_eV": 0.2, "hole_barrier_eV": 0.2, "interface_dipole_eV": 0.2}, "definitions": {"electron_barrier_eV": "The substrate's conduction edge less the Fermi level.", "hole_barrier_eV": "The Fermi level less the substrate's valence edge.", "work_of_separation_J_per_m2": "The energy to part the interface into two relaxed slabs, with the film still strained.", "shortest_distance_across_A": "The shortest distance between an atom of the substrate and one of the film.", "interface_dipole_eV": "How far joining raises the film's levels against the substrate's, from where a common vacuum level puts them.", "standard_errors": "Rough allowances for tied endings, a field in a slab, charge in r²SCAN's bands or a semimetal's gap on the k-mesh. They aren't statistical, and leave out the method's own error."}, "search": ["the learned potential PET-MAD, with D3's dispersion, relaxed 32 placings, and has a work of separation of 1.24 J/m² for this one", "BaGeO₃ ends, before relaxing and in one cell of its face, in O, Ba at 0.5 Å, GeO at 1.2 Å, O at 1.6 Å", "TaSi₂ ends, before relaxing and in one cell of its face, in TaSi₂, TaSi₂ at 2.2 Å", "TaSi₂ is chiral, and the search may have laid it in either hand"], "other_endings": [], "bonding": "shortest distance across 1.85 Å (Si–O, the film's atom first); contacts within 1.17 times their covalent radii and 0.7 Å of both atoms' shortest: Si–O 2.5 per nm² at 1.85–1.87 Å, Ta–O 2.5 per nm² at 2.13–2.32 Å, Si–Ba 6.4 per nm² at 2.99–3.76 Å, Ta–Ba 1.3 per nm² at 3.13 Å", "structure": {"cell_A": [[4.594, 0.0, 0.0], [0.0, 17.1, 0.0], [0.0, 0.0, 44.8]], "symbols": "O Ba O Ge O O Ge O Ba O O Ba O Ge O O Ge O Ba O O Ba O Ge O O Ge O Ba O O Ba O Ge O O Ge O Ba O O Ba O Ge O O Ge O Ba O O Ba O Ge O O Ge O Ba O O Ba O Ge O O Ge O Ba O O Ba O Ge O O Ge O Ba O O Ba O Ge O O Ge O Ba O Ta Si Si Ta Si Si Ta Si Si Ta Si Si Ta Si Si Ta Si Si Ta Si Si Ta Si Si Ta Si Si Ta Si Si Ta Si Si Ta Si Si Ta Si Si Ta Si Si Ta Si Si Ta Si Si Ta Si Si Ta Si Si Ta Si Si Ta Si Si Ta Si Si Ta Si Si Ta Si Si Ta Si Si", "substrate_atoms": 90, "positions_from_the_learned_potential_A": [[1.08, 5.24, 7.2], [3.3, 1.01, 7.6], [1.07, 2.3, 8.13], [0.78, 3.98, 8.31], [3.58, 4.01, 8.65], [1.28, 4.43, 10.01], [3.06, 4.56, 10.28], [3.35, 0.57, 10.36], [1.0, 1.8, 11.08], [3.4, 3.5, 11.58], [1.17, 0.64, 13.46], [3.55, 4.67, 13.93], [1.2, 3.45, 14.59], [1.49, 1.75, 14.74], [3.27, 1.65, 15.05], [0.98, 1.2, 16.38], [3.78, 1.1, 16.7], [3.49, 5.1, 16.85], [1.26, 3.88, 17.5], [3.47, 2.21, 17.98], [1.16, 4.98, 20.02], [3.31, 0.94, 20.28], [1.05, 2.31, 21.25], [0.85, 4.02, 21.41], [3.73, 4.41, 21.87], [1.41, 4.58, 23.05], [3.13, 4.53, 23.56], [3.38, 0.4, 23.06], [1.03, 1.42, 23.78], [3.46, 3.12, 24.54], [1.08, 10.94, 7.2], [3.3, 6.71, 7.6], [1.07, 8.0, 8.13], [0.78, 9.69, 8.31], [3.58, 9.71, 8.65], [1.28, 10.13, 10.01], [3.06, 10.26, 10.28], [3.35, 6.27, 10.36], [1.0, 7.5, 11.08], [3.4, 9.2, 11.58], [1.17, 6.34, 13.46], [3.55, 10.37, 13.93], [1.2, 9.15, 14.59], [1.49, 7.45, 14.74], [3.27, 7.35, 15.05], [0.98, 6.9, 16.38], [3.78, 6.8, 16.7], [3.49, 10.8, 16.85], [1.26, 9.58, 17.5], [3.47, 7.91, 17.98], [1.08, 10.62, 19.96], [3.33, 6.66, 20.17], [1.1, 7.79, 21.01], [0.77, 9.48, 21.19], [3.59, 9.45, 21.55], [1.28, 9.99, 22.86], [3.06, 10.17, 23.11], [3.38, 6.04, 24.41], [1.03, 7.32, 23.8], [3.41, 9.03, 24.39], [1.08, 16.64, 7.2], [3.3, 12.41, 7.6], [1.07, 13.7, 8.13], [0.78, 15.39, 8.31], [3.58, 15.41, 8.65], [1.28, 15.83, 10.01], [3.06, 15.96, 10.28], [3.35, 11.97, 10.36], [1.0, 13.2, 11.08], [3.4, 14.9, 11.58], [1.17, 12.04, 13.46], [3.55, 16.07, 13.93], [1.2, 14.85, 14.59], [1.49, 13.15, 14.74], [3.27, 13.05, 15.05], [0.98, 12.6, 16.38], [3.78, 12.5, 16.7], [3.49, 16.5, 16.85], [1.26, 15.28, 17.5], [3.47, 13.61, 17.98], [1.06, 16.47, 20.0], [3.34, 12.33, 20.23], [1.12, 13.57, 20.86], [0.78, 15.23, 21.16], [3.6, 15.18, 21.54], [1.3, 15.68, 22.85], [3.08, 15.81, 23.14], [3.37, 11.85, 23.05], [1.01, 12.98, 23.75], [3.41, 14.71, 24.45], [3.37, 10.45, 37.5], [1.04, 9.03, 37.6], [1.09, 11.89, 37.6], [4.51, 12.59, 35.39], [4.52, 9.66, 35.38], [2.21, 11.24, 35.38], [1.07, 10.45, 33.19], [3.4, 8.99, 33.22], [3.32, 11.92, 33.22], [3.37, 10.46, 31.08], [1.04, 8.99, 31.03], [1.12, 11.92, 31.05], [4.52, 12.59, 28.88], [4.51, 9.67, 28.9], [2.26, 11.26, 28.9], [1.1, 10.47, 26.84], [3.45, 9.17, 26.21], [3.39, 11.81, 26.59], [1.07, 6.18, 37.5], [3.34, 4.75, 37.6], [3.39, 7.62, 37.6], [2.22, 8.31, 35.39], [2.22, 5.38, 35.38], [4.51, 6.97, 35.38], [3.36, 6.18, 33.19], [1.11, 4.72, 33.22], [1.02, 7.64, 33.22], [1.07, 6.18, 31.03], [3.32, 4.71, 31.01], [3.41, 7.65, 31.04], [2.24, 8.36, 28.84], [2.21, 5.39, 28.8], [4.49, 6.96, 28.84], [3.37, 6.17, 26.62], [1.15, 4.71, 26.64], [1.02, 7.66, 26.78], [3.37, 1.9, 37.5], [1.04, 0.48, 37.6], [1.09, 3.34, 37.6], [4.51, 4.04, 35.39], [4.52, 1.11, 35.38], [2.21, 2.69, 35.38], [1.07, 1.9, 33.19], [3.4, 0.44, 33.22], [3.32, 3.37, 33.22], [3.35, 1.9, 31.09], [1.03, 0.43, 31.06], [1.08, 3.39, 31.03], [4.5, 4.0, 28.78], [4.46, 1.05, 28.95], [2.24, 2.71, 28.94], [1.04, 1.89, 26.94], [3.35, 0.53, 26.66], [3.26, 3.15, 26.36], [1.07, 14.73, 37.5], [3.34, 13.3, 37.6], [3.39, 16.17, 37.6], [2.22, 16.86, 35.39], [2.22, 13.93, 35.38], [4.51, 15.52, 35.38], [3.36, 14.73, 33.19], [1.11, 13.27, 33.22], [1.02, 16.19, 33.22], [1.06, 14.72, 31.05], [3.33, 13.26, 31.06], [3.4, 16.19, 31.05], [2.19, 16.86, 28.88], [2.26, 13.97, 28.86], [4.5, 15.49, 28.82], [3.38, 14.73, 26.54], [1.12, 13.32, 26.8], [1.05, 16.22, 26.66]], "relaxed_positions_A": [[1.08, 5.24, 7.2], [3.3, 1.01, 7.6], [1.07, 2.3, 8.13], [0.78, 3.98, 8.31], [3.58, 4.01, 8.65], [1.28, 4.43, 10.01], [3.06, 4.56, 10.28], [3.35, 0.57, 10.36], [1.0, 1.8, 11.08], [3.4, 3.5, 11.58], [1.17, 0.64, 13.46], [3.55, 4.67, 13.93], [1.2, 3.45, 14.59], [1.49, 1.75, 14.74], [3.27, 1.65, 15.05], [0.98, 1.2, 16.38], [3.78, 1.1, 16.7], [3.49, 5.1, 16.85], [1.26, 3.88, 17.5], [3.47, 2.21, 17.98], [1.13, 4.97, 19.95], [3.29, 0.97, 20.35], [1.04, 2.3, 21.19], [0.82, 4.01, 21.36], [3.69, 4.35, 21.81], [1.39, 4.61, 22.97], [3.1, 4.53, 23.52], [3.38, 0.42, 23.03], [1.02, 1.49, 23.83], [3.39, 3.1, 24.47], [1.08, 10.94, 7.2], [3.3, 6.71, 7.6], [1.07, 8.0, 8.13], [0.78, 9.69, 8.31], [3.58, 9.71, 8.65], [1.28, 10.13, 10.01], [3.06, 10.26, 10.28], [3.35, 6.27, 10.36], [1.0, 7.5, 11.08], [3.4, 9.2, 11.58], [1.17, 6.34, 13.46], [3.55, 10.37, 13.93], [1.2, 9.15, 14.59], [1.49, 7.45, 14.74], [3.27, 7.35, 15.05], [0.98, 6.9, 16.38], [3.78, 6.8, 16.7], [3.49, 10.8, 16.85], [1.26, 9.58, 17.5], [3.47, 7.91, 17.98], [1.06, 10.63, 19.9], [3.33, 6.67, 20.24], [1.12, 7.82, 20.92], [0.78, 9.5, 21.16], [3.61, 9.43, 21.55], [1.32, 10.02, 22.8], [3.09, 10.19, 23.12], [3.38, 6.06, 24.3], [1.02, 7.34, 23.76], [3.43, 9.0, 24.37], [1.08, 16.64, 7.2], [3.3, 12.41, 7.6], [1.07, 13.7, 8.13], [0.78, 15.39, 8.31], [3.58, 15.41, 8.65], [1.28, 15.83, 10.01], [3.06, 15.96, 10.28], [3.35, 11.97, 10.36], [1.0, 13.2, 11.08], [3.4, 14.9, 11.58], [1.17, 12.04, 13.46], [3.55, 16.07, 13.93], [1.2, 14.85, 14.59], [1.49, 13.15, 14.74], [3.27, 13.05, 15.05], [0.98, 12.6, 16.38], [3.78, 12.5, 16.7], [3.49, 16.5, 16.85], [1.26, 15.28, 17.5], [3.47, 13.61, 17.98], [1.04, 16.49, 19.91], [3.33, 12.33, 20.26], [1.1, 13.61, 20.71], [0.77, 15.25, 21.09], [3.6, 15.22, 21.48], [1.3, 15.68, 22.76], [3.08, 15.83, 23.1], [3.4, 11.87, 22.93], [1.03, 12.99, 23.73], [3.42, 14.68, 24.36], [3.38, 10.44, 37.52], [1.06, 9.02, 37.63], [1.11, 11.88, 37.63], [4.53, 12.58, 35.41], [4.53, 9.65, 35.41], [2.23, 11.23, 35.41], [1.08, 10.44, 33.21], [3.42, 8.98, 33.24], [3.33, 11.9, 33.24], [3.38, 10.45, 31.1], [1.04, 8.97, 31.05], [1.14, 11.91, 31.06], [4.53, 12.57, 28.88], [4.53, 9.65, 28.91], [2.26, 11.23, 28.88], [1.09, 10.45, 26.83], [3.39, 9.14, 26.23], [3.41, 11.76, 26.52], [1.08, 6.17, 37.52], [3.36, 4.74, 37.63], [3.4, 7.61, 37.63], [2.23, 8.3, 35.41], [2.23, 5.37, 35.41], [4.52, 6.96, 35.41], [3.38, 6.17, 33.21], [1.12, 4.7, 33.24], [1.04, 7.63, 33.24], [1.09, 6.17, 31.04], [3.34, 4.7, 31.03], [3.43, 7.63, 31.05], [2.25, 8.33, 28.85], [2.23, 5.36, 28.78], [4.51, 6.96, 28.82], [3.37, 6.17, 26.61], [1.18, 4.6, 26.56], [0.99, 7.75, 26.72], [3.38, 1.89, 37.52], [1.06, 0.47, 37.63], [1.11, 3.33, 37.63], [4.53, 4.03, 35.41], [4.53, 1.1, 35.41], [2.23, 2.68, 35.41], [1.08, 1.89, 33.21], [3.42, 0.43, 33.24], [3.33, 3.35, 33.24], [3.37, 1.89, 31.11], [1.03, 0.41, 31.07], [1.11, 3.37, 31.05], [4.52, 3.99, 28.78], [4.48, 1.06, 28.94], [2.24, 2.69, 28.95], [1.05, 1.89, 26.93], [3.34, 0.5, 26.62], [3.32, 3.1, 26.32], [1.08, 14.72, 37.52], [3.36, 13.29, 37.63], [3.4, 16.16, 37.63], [2.23, 16.85, 35.41], [2.23, 13.92, 35.41], [4.52, 15.51, 35.41], [3.38, 14.72, 33.21], [1.12, 13.26, 33.24], [1.04, 16.18, 33.24], [1.07, 14.71, 31.05], [3.33, 13.25, 31.07], [3.43, 16.18, 31.06], [2.2, 16.84, 28.88], [2.27, 13.96, 28.84], [4.5, 15.49, 28.81], [3.36, 14.78, 26.49], [1.08, 13.33, 26.76], [1.1, 16.26, 26.58]], "largest_force_eV_per_A": 0.053}, "notes_on_the_results": {"warnings": ["The Fermi level has reached r²SCAN's own conduction band, whose carriers hold it back, so the barriers are less sure. The edges are read just behind the relaxed atoms."]}, "run_times": ["structure search with the learned potential PET-MAD and D3 (162 atoms): 407 s on 16 vCPUs (AMD EPYC).", "r²SCAN+rVV10 potentials and edges of a bulk crystal in our DFT code (20 atoms): 19 s on 16 vCPUs (AMD EPYC).", "HSE06 band edges of a bulk crystal in our DFT code (20 atoms): 12 s on 60 vCPUs (AMD EPYC).", "r²SCAN+rVV10 relaxation of a slab in our DFT code, 3 runs (72 to 162 atoms): 132 to 688 s each on 16 vCPUs (AMD EPYC).", "r²SCAN+rVV10 single point of a slab in our DFT code, 3 runs (72 to 162 atoms): 41 to 252 s each on 16 vCPUs (AMD EPYC)."]}